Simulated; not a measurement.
{"series": "Local modes of C_S–Cl_S in bulk 2H-MoS₂, by charge", "what_changes": "the charge", "about": "These values are gathered from the members' own records, and the series may have further members that aren't given here. A pair of members is compared in the methods that have both. The methods disagree on it if two put it in opposite orders, each by more than any stated margin, and it's otherwise too close to tell if one is within that margin. Signs are counted likewise. A percentage is null where the mean size is within the margin. Agreement between methods doesn't show that they're right.", "quantities": [{"quantity": "the harmonic wavenumber of the highest local vibrational mode of the defect's light atoms and their neighbours, in cm⁻¹", "methods_and_checks": ["Plane-wave PAW DFT in VASP, by finite displacements, in cells of 64 to 224 sites. Each method relaxes the defect itself, on one fixed lattice. A mode counts as local only outside the host's phonon bands, so a defect with none may still vibrate faster than one whose mode lies in a gap between them. Another method's value is for the mode that is highest in r²SCAN, though it may not be that method's own highest. It's r²SCAN's value times their ratio, which may be from a smaller cell or fewer k-points. A small v is a vacancy. For modes of heavier atoms, r²SCAN passed a check against 45 measured lines in semiconductors, with none in an oxide. It found no mode for one. Its harmonic values of the rest were 2.0% off on average and 9% at worst, and its changes between defects in one host were 8% off, with the right sign in 269 of the 270 that were over 3%. HSE06 was about 2% off, and PBEsol and RPBE 3 to 4% too low."], "members": [{"member": "-1", "note": "In r²SCAN it lies 35% above the host's phonon bands. The light atom with the largest share is C (94%), which is nearest to Mo at 1.99 Å and Mo at 1.99 Å.", "r²SCAN": 644.0, "HSE06": 646.0, "PBEsol": 638.0, "RPBE": 631.0}, {"member": "0", "note": "In r²SCAN it lies 28% above the host's phonon bands. The light atom with the largest share is C (93%), which is nearest to Mo at 2.02 Å and Mo at 2.02 Å.", "r²SCAN": 611.0, "HSE06": 607.0, "PBEsol": 610.0, "RPBE": 602.0}, {"member": "+1", "note": "In r²SCAN it lies 34% above the host's phonon bands. The light atom with the largest share is C (90%), which is nearest to Mo at 2.00 Å and Mo at 2.01 Å.", "r²SCAN": 639.0, "HSE06": 657.0, "PBEsol": 628.0, "RPBE": 624.0}], "agreement": {"margin": 10.0, "all methods": {"on_each_member's_sign": {"agree": 3, "disagree": 0}, "on_each_pair's_order": {"agree": 2, "disagree": 0, "too_close_to_tell": 1}}, "HSE06 against r²SCAN": {"on_each_member's_sign": {"agree": 3, "disagree": 0}, "on_each_pair's_order": {"agree": 2, "disagree": 0, "too_close_to_tell": 1}, "mean_difference": 5.33, "mean_absolute_difference_as_percent_of_the_mean_size": 1.3, "mean_absolute_difference_in_changes_between_members_as_percent_of_their_mean_size": 66.7}, "PBEsol against r²SCAN": {"on_each_member's_sign": {"agree": 3, "disagree": 0}, "on_each_pair's_order": {"agree": 2, "disagree": 0, "too_close_to_tell": 1}, "mean_difference": -6.0, "mean_absolute_difference_as_percent_of_the_mean_size": 1.0, "mean_absolute_difference_in_changes_between_members_as_percent_of_their_mean_size": 30.3}, "RPBE against r²SCAN": {"on_each_member's_sign": {"agree": 3, "disagree": 0}, "on_each_pair's_order": {"agree": 2, "disagree": 0, "too_close_to_tell": 1}, "mean_difference": -12.3, "mean_absolute_difference_as_percent_of_the_mean_size": 2.0, "mean_absolute_difference_in_changes_between_members_as_percent_of_their_mean_size": 18.2}}}]}